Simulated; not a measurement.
{"property": "local vibrational modes of a defect", "host": "silicon", "formula": "Si", "defect": "C on a site of Si paired with Te on a site of Si", "symbol": "C_Si–Te_Si", "charge": "+1", "space_group_of_the_host": "Fd-3m", "series": ["Local modes of C on a site of Si paired with another defect, in silicon", "Local modes of C_Si–Te_Si in silicon, by charge", "Local modes of C_Si–Te_Si(+1) across hosts"], "method": "Every value is calculated by DFT, and not measured, in the plane-wave PAW program VASP 6.6.1, and is in the meta-GGA r²SCAN unless it's under another method's name. The cell has 216 sites, on the lattice of r²SCAN in our DFT code, with one mean-value k-point, a cutoff of 500 eV and the PAW files C_GW_new, Si and Te_GW. Its charge has a uniform background, and its forces no correction for that. Each run began with a rough one in PBEsol, from neutral atoms, whose mismatch in charge can set off a BRMIX warning there. The form and spin that it starts from were the lowest at this charge in HSE06, in a search of many sites, shapes and spins in our DFT code, on an earlier build, in which this charge is stable for some Fermi levels. That leaves out states whose carrier spreads into the host's bands. Such a search misses a lower form in about 4% of cases. r²SCAN relaxed that start, and moved the light atom (C#1) by ±0.02 Å along three axes. The other force constants began as the perfect supercell's in r²SCAN, with guessed springs for new bonds. Those that a local mode needs were then calculated, by further moves along it, until at least 95% of it lay along calculated moves. That analysis is by our own code. To compare methods, r²SCAN, the screened hybrid HSE06 and the GGAs PBEsol and RPBE were each set to relax the defect in a cell of 64 sites with one k-point, and to move it there along the highest of those modes, up to three (only the highest of a degenerate set), allowing for a small change in their shape. All keep that one lattice. Each method's own would change its values. There is no dispersion term, spin–orbit coupling, temperature or zero-point expansion of the lattice.", "lab_check": "For modes of heavier atoms, r²SCAN passed a check against 45 measured lines in semiconductors, with none in an oxide. It found no mode for one. Its harmonic values of the rest were 2.0% off on average and 9% at worst, and its changes between defects in one host were 8% off, with the right sign in 269 of the 270 that were over 3%. HSE06 was about 2% off, and PBEsol and RPBE 3 to 4% too low. Over both H and heavier atoms, 45 isotope shifts were 4.6% off. Most of the measured lines were read in abstracts, reviews and tables, and no mode in a gap of the host's bands was among them.", "known_error": "In four defects in silicon, a 2×2×2 k-mesh changed the local modes in this cell by at most 1.3%. But it changed the two of H beside Pt by 6% and 25%, and H beside Ag didn't converge on it, so a defect with a deep level and a soft bond can be much further off. Harder PAW files at 950 eV changed 115 defects' modes by 0.5% on average and 7% at most. Moving every atom changed three defects' by at most 0.2%. A mode near a band's edge can count as local in one cell and not in another, and one can be missed if it's weakly localised, above all in a gap, or if it lies mostly on a displaced neighbour. Under 1,000 cm⁻¹ HSE06's values, which come from its forces, are now and then rough. ", "definitions": "A local mode here lies outside the perfect crystal's phonon bands (over 1% above their top, or in a gap and 2.5% clear of them), and has at least 30% of its kinetic energy on the light atoms and their neighbours. The defect's other atoms may have modes of their own, which are given apart, and only where they were calculated and lie over 2% above the bands. The point group is that of the atoms within about 3 Å of the defect, to 0.05 Å. Modes that it makes degenerate are given as one, at their mean, since the cell's shape and its k-points can split them, and can lower the point group too. Wavenumbers are harmonic unless they're called anharmonic, and are for each element's commonest isotope. Whether a mode shows in infrared absorption or Raman scattering isn't calculated. A light atom's force constants and own wavenumbers are with every other atom held, along its three principal axes, and aren't lines of a spectrum. Its quartiles are those of the wavenumbers among which its kinetic energy along that axis is shared once all atoms move. Inside the host's bands these are rough, since they rest mostly on the perfect crystal's force constants, and are no sharp lines. A small v is a vacancy.", "structure_in_r²SCAN": {"shape": "One C lies 0.67 Å from a 4-fold site of Si, with 3 Si at 1.92 Å. One Te lies on a 4-fold site of Si, with 3 Si at 2.58 to 2.59 Å and 1 C at 2.99 Å. Those two atoms are 2.99 Å apart.", "point_group": "C3v", "atoms_Å": {"C#1": "0.000 0.000 0.000", "Si#2": "1.457 0.884 0.886", "Si#3": "-0.886 0.882 -1.456", "Si#4": "-0.885 -1.460 0.883", "Te#5": "1.721 -1.726 -1.723"}, "largest_force_left_eV/Å": 0.005}, "electrons_in_r²SCAN": {"net_spin_μB": 1, "moments_in_the_atoms'_spheres_μB": {"C#1": 0.36, "Te#5": 0.05}, "least_gap_within_one_spin_at_the_k_point_eV": 0.69, "energies_of_other_net_spins_above_it_unrelaxed_with_64_sites_and_one_k_point_eV": {"3 μB": 1.27}}, "top_of_the_host's_phonon_bands_in_r²SCAN": "519 cm⁻¹, from the force constants of a perfect cell of 216 sites.", "local_modes": [{"r²SCAN_wavenumber_cm⁻¹": 708, "degeneracy": 2, "split_in_this_cell_into_cm⁻¹": [711, 705], "lies": "36% above the host's phonon bands", "shares_of_its_kinetic_energy": {"C#1": 0.8, "Si#3": 0.07, "Si#2": 0.07, "Si#4": 0.06}, "isotopes_in_r²SCAN": [{"change": "¹³C in place of ¹²C at C#1", "wavenumber_cm⁻¹": 686, "shift_cm⁻¹": -22.1}], "by_method_with_64_sites_and_one_k_point_cm⁻¹": {"r²SCAN": 715, "HSE06": 725, "PBEsol": 734, "RPBE": 713}, "methods'_range_as_%_of_their_mean": 2.9}], "light_atoms_in_r²SCAN": [{"atom": "C#1", "neighbours_Å": {"Si#3": 1.92, "Si#2": 1.92, "Si#4": 1.922}, "principal_axes": [{"axis": "0.70 -0.02 0.72", "force_constant_eV/Å²": 18.5, "own_wavenumber_cm⁻¹": 647, "quartiles_cm⁻¹": [710, 710, 710]}, {"axis": "-0.42 -0.82 0.39", "force_constant_eV/Å²": 18.2, "own_wavenumber_cm⁻¹": 641, "quartiles_cm⁻¹": [700, 700, 700]}, {"axis": "-0.58 0.57 0.58", "force_constant_eV/Å²": 5.15, "own_wavenumber_cm⁻¹": 342, "quartiles_cm⁻¹": [300, 360, 370]}]}], "bonds_by_method_with_64_sites_and_one_k_point_Å": {"mean from C#1 to Si#3, Si#2 and Si#4": {"r²SCAN": 1.926, "HSE06": 1.926, "PBEsol": 1.91, "RPBE": 1.925}}, "host_crystal": {"primitive_cell_Å": ["0.0000 2.7221 -2.7221", "-2.7221 -2.7221 0.0000", "0.0000 2.7221 2.7221"], "supercell_matrices": {"216 sites": [[-3, -6, -3], [-3, 0, 3], [-3, 0, -3]], "64 sites": [[-2, -4, -2], [-2, 0, 2], [-2, 0, -2]]}}, "run_times": ["r²SCAN relaxation, force constants and local modes, in VASP, in the main cell (216 atoms): 3,560 s on 32 vCPUs (AMD EPYC).", "r²SCAN relaxation and displacements, in VASP, in the small cell (64 atoms): 551 s on 16 vCPUs (AMD EPYC).", "HSE06 relaxation and displacements, in VASP, in the small cell (64 atoms): 543 s on 32 vCPUs (AMD EPYC).", "PBEsol relaxation and displacements, in VASP, in the small cell (64 atoms): 193 s on 16 vCPUs (Intel Xeon).", "RPBE relaxation and displacements, in VASP, in the small cell (64 atoms): 178 s on 16 vCPUs (AMD EPYC).", "r²SCAN single point at another spin, in VASP, in the small cell (64 atoms): 59 s on 16 vCPUs (Intel Xeon)."]}